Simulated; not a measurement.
{"title": "A radical breaks one of a surface atom's bonds (the etchant: Br; the surface: Ge(111), with one Cl on each top Ge atom; the site: 1; the bond: to *Ge (a back bond); the atom's end groups: Cl₃; the atom's bonds to the solid: 1; the atom that the radical attacks: the reacting one; the earlier steps: 2 × Cl₂)", "sort": "a radical breaks one of a surface atom's bonds", "series": [{"series": "A radical breaks one of a surface atom's bonds (the surface: Ge(111), with one Cl on each top Ge atom; the site: 1; the bond: to *Ge (a back bond); the atom's end groups: Cl₃; the atom's bonds to the solid: 1; the atom that the radical attacks: the reacting one; the earlier steps: 2 × Cl₂)", "what_changes": "the etchant", "here": "Br"}, {"series": "A radical breaks one of a surface atom's bonds (the etchant: Br; the atom's end groups: Cl₃; the atom's bonds to the solid: 1; the atom that the radical attacks: the reacting one; the earlier steps: 2 × Cl₂; the kind of bond: one to the solid)", "what_changes": "the surface and its site", "here": "Ge(111), with one Cl on each top Ge atom; site 1; (*Ge)GeCl₃; bond to *Ge (a back bond)"}, {"series": "A radical breaks one of a surface atom's bonds (the etchant: Br; the surface: Ge(111), with one Cl on each top Ge atom; the site: 1; the atom's end groups at first: Cl; the atom that the radical attacks: the reacting one; the kind of bond: one to the solid; the earlier steps' gas: Cl₂)", "what_changes": "the number of earlier steps on that atom", "here": "2, (*Ge)GeCl₃, bond to *Ge (a back bond)"}], "method": "The structures were to be converged with r²SCAN+rVV10 on a slab, in VASP 6.6.1, after any search for them with a learned potential.", "no_result": "The step wasn't searched, since the product of the earlier step (*Ge)₃GeCl + Cl₂(g) → (*Ge)₂GeCl₂ + *GeCl rearranged as it relaxed. ", "run_times": ["search for the lowest product with the learned potential PET-MAD and D3(BJ), 2 runs (74 atoms): 146 to 194 s each on 16 vCPUs (Intel Xeon).", "r²SCAN+rVV10 relaxation in VASP, with the learned potential PET-MAD choosing the steps, 3 runs (72 to 74 atoms): 608 to 1,222 s each on 16 vCPUs (AMD EPYC, Intel Xeon).", "r²SCAN+rVV10 single point in VASP, after a rough start in RPBE, 3 runs (72 to 74 atoms): 305 to 633 s each on 32 vCPUs (AMD EPYC).", "r²SCAN+rVV10 relaxation of a molecule in VASP, with the learned potential PET-MAD choosing the steps (2 atoms): 92 s on 8 vCPUs (AMD EPYC).", "r²SCAN+rVV10 single point of a molecule in VASP, after a rough start in RPBE (2 atoms): 130 s on 8 vCPUs (AMD EPYC)."]}